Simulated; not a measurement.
{"title": "F dissolved in RhAl, between its sites and at its vacancies", "series": ["F in intermetallic compounds, at vacancies", "F in intermetallic compounds, between the sites", "Light impurities in RhAl, at Al vacancies", "Light impurities in RhAl, at Rh vacancies", "Light impurities in RhAl, between the sites"], "method": "Plane-wave PAW DFT in VASP 6.6.1, in a neutral periodic cell of the ideal crystal, of fixed size, with no spin–orbit coupling. The supercells have no spin, though PBEsol tested the guest's main structures for a moment. The learned potentials PET-OMat-S 1.0 and PET-MAD-S 1.6 proposed structures and shaped the optimiser's steps, and give none of the values. r²SCAN relaxed them with quicker settings: a coarse 2×2×2 k-mesh, a smearing of 0.2 eV, a cutoff of 400 eV, and softer PAW datasets, some with fewer semicore shells. Those also gave the guest's force constants, by central differences with the host held still. Its final energies are single points at 500 eV, with the recommended or harder datasets, on a 5×5×5 mesh in the coarse mesh's density (Harris's energy), extrapolated from a smearing of 0.1 eV to none. For those each structure was given any symmetry that it had within 0.1 Å, and stretched to those datasets' lattice, which was relaxed at 800 eV. r²SCAN+rVV10, PBEsol and RPBE gave single points at those structures on the coarse mesh, stretched to each one's own lattice (for r²SCAN+rVV10 only to first order, by the pressure), and take r²SCAN's correction for the mesh and its force constants. Each relaxed its own gases and elements.", "search": "Each potential relaxed the guest from starts all over the crystal and within 2.8 Å of each vacancy, and shook the lowest forms. Forms with a neighbour of another element in the vacancy, and the guest at that neighbour's site, were also sought. r²SCAN screened the unlike low ones by single points, and relaxed the likeliest. A lower form can be missed, and the guest meets no other defect or guest. Twenty random cases were searched again, harder and from another seed but with the same potentials. They gave no lower interstitial, and one trap that was 0.04 eV lower. ", "definitions": "A solution energy is that of putting one guest atom in the crystal, in the lowest form found, and is positive where that costs energy. It's static unless it has the zero-point energies, of the guest and the gas alone. At a vacancy the guest may take the empty site or lie beside it, and the removed atom joins its own pure element (face-centred cubic Al; face-centred cubic Rh), so those energies are lower in a crystal that is poor in that element, and the sites are not for one equilibrium. A binding energy is that gained when an interstitial guest meets a vacancy that is already there. A solubility is the guests per host atom in equilibrium with 1 bar of each named gas, for an ideal gas and guests that don't meet. Above about −2 it only says how far the guest's activity must fall for the solution to be dilute, and any compound that the guest forms with the host would cap it. Values at a temperature count the guest's own harmonic vibrations and its equivalent places, but not the host's vibrations, expansion, melting or changes of phase, which can be worth a decade or two. A relaxation volume is the defect's swelling of the crystal at a fixed shape: the rise in the cell's pressure times its volume, over the bulk modulus for an even scaling of the perfect crystal. A free crystal's can differ much where the crystal is anisotropic or its atoms shift under pressure, and a small one even in sign. The strain energy is roughly what the even swelling would release, and hasn't been taken off.", "known_errors": "We found no sound measurement for this sort of guest and host, so these values are unchecked. In tests, a still finer mesh moved solution and binding energies by up to 0.07 eV (6%) in eight cases, harder datasets at 600 eV by up to 0.04 eV (1%) in six, and a self-consistent density moved five solution energies by up to 0.03 eV (1%). Seventeen metals' vacancies were within 3% of a second program's. The fine mesh's own correction can be 0.6 eV (20 to 60%), so the other methods, which borrow it, aren't wholly independent. The cell's size wasn't tested. Relaxation volumes come from the coarse mesh, and were up to 12% off for five interstitials, and probably about 20% for copper's vacancy, though one doubtful test gave 50%.", "host": {"name": "RhAl", "structure": "CsCl type", "space_group": "Pm-3m (221)", "r²SCAN lattice constants, Å": [2.979, 2.979, 2.979], "r²SCAN bulk modulus, under a uniform stretch with no relaxation, GPa": 214, "supercell": "108 sites, about 13 Å or more from their images", "formation energy, eV per atom": {"r²SCAN": -1.17, "r²SCAN+rVV10": -1.16, "PBEsol": -1.09, "RPBE": -1.07}, "r²SCAN mean Bader charges, e": {"Rh": -2.08, "Al": 2.08}}, "forms": {"as an interstitial": {"solution energy, eV": {"from F₂ gas": {"static": {"r²SCAN": 0.85, "r²SCAN+rVV10": 0.84, "PBEsol": 1.07, "RPBE": 1.13}, "with zero-point energies": {"r²SCAN": 0.88, "r²SCAN+rVV10": 0.87, "PBEsol": 1.1, "RPBE": 1.17}}, "from HF, leaving H₂": {"static": {"r²SCAN": 3.67, "r²SCAN+rVV10": 3.66, "PBEsol": 3.87, "RPBE": 3.83}, "with zero-point energies": {"r²SCAN": 3.62, "r²SCAN+rVV10": 3.61, "PBEsol": 3.82, "RPBE": 3.78}}}, "agreement": "r²SCAN, r²SCAN+rVV10, PBEsol and RPBE put the static solution energy from F₂ gas from 0.84 to 1.13 eV, a spread of 34% of r²SCAN's value.", "log₁₀ of the solubility in this form": {"under F₂": {"100 °C": {"r²SCAN": -16.0, "r²SCAN+rVV10": -15.8, "PBEsol": -19.0, "RPBE": -19.9}, "400 °C": {"r²SCAN": -10.7, "r²SCAN+rVV10": -10.6, "PBEsol": -12.4, "RPBE": -12.9}, "800 °C": {"r²SCAN": -8.2, "r²SCAN+rVV10": -8.1, "PBEsol": -9.2, "RPBE": -9.6}}, "under HF and H₂": {"100 °C": {"r²SCAN": -53.4, "r²SCAN+rVV10": -53.2, "PBEsol": -56.1, "RPBE": -55.6}, "400 °C": {"r²SCAN": -31.6, "r²SCAN+rVV10": -31.5, "PBEsol": -33.1, "RPBE": -32.8}, "800 °C": {"r²SCAN": -21.4, "r²SCAN+rVV10": -21.3, "PBEsol": -22.3, "RPBE": -22.2}}}, "r²SCAN's lowest form": {"form": "The guest lies 1.49 Å from the nearest site, which is one of Al.", "guest's nearest atoms' distances, Å": {"Al": [1.77, 1.77]}, "guest's Bader charge, e": -0.99, "guest's Bader volume, Å³": 8.5, "quanta of the guest's vibrations, meV": [34, 34, 67], "relaxation volume, Å³": 14.3, "strain energy of the fixed cell, eV": 0.1, "atoms around the guest (x y z from it, Å)": "Al 0.00 0.00 1.77; Al 0.00 0.00 -1.77; Rh 1.67 -1.67 0.00; Rh -1.67 1.67 0.00; Rh -1.67 -1.67 0.00; Rh 1.67 1.67 0.00; Al -2.99 0.00 -1.46; Al 0.00 -2.99 -1.46; Al 0.00 -2.99 1.46; Al -2.99 0.00 1.46; Al 0.00 2.99 -1.46; Al 2.99 0.00 -1.46; Al 2.99 0.00 1.46; Al 0.00 2.99 1.46"}}, "at the Al vacancy": {"lone vacancy's formation energy, eV": {"r²SCAN": 2.05, "r²SCAN+rVV10": 2.14, "PBEsol": 2.15, "RPBE": 1.8}, "solution energy, with the making of the vacancy, eV": {"from F₂ gas": {"static": {"r²SCAN": 1.41, "r²SCAN+rVV10": 1.36, "PBEsol": 1.46, "RPBE": 1.43}, "with zero-point energies": {"r²SCAN": 1.4, "r²SCAN+rVV10": 1.36, "PBEsol": 1.45, "RPBE": 1.42}}, "from HF, leaving H₂": {"static": {"r²SCAN": 4.23, "r²SCAN+rVV10": 4.18, "PBEsol": 4.26, "RPBE": 4.12}, "with zero-point energies": {"r²SCAN": 4.14, "r²SCAN+rVV10": 4.09, "PBEsol": 4.17, "RPBE": 4.04}}}, "binding energy, eV": {"static": {"r²SCAN": 1.49, "r²SCAN+rVV10": 1.61, "PBEsol": 1.76, "RPBE": 1.5}, "with zero-point energies": {"r²SCAN": 1.53, "r²SCAN+rVV10": 1.65, "PBEsol": 1.8, "RPBE": 1.54}}, "agreement": "r²SCAN, r²SCAN+rVV10, PBEsol and RPBE put the static binding energy from 1.49 to 1.76 eV, a spread of 18% of r²SCAN's value.", "log₁₀ of the vacancies per host atom that would trap half of the guests": {"100 °C": {"r²SCAN": -21.3, "r²SCAN+rVV10": -22.9, "PBEsol": -24.8, "RPBE": -21.4}, "400 °C": {"r²SCAN": -12.2, "r²SCAN+rVV10": -13.1, "PBEsol": -14.2, "RPBE": -12.3}, "800 °C": {"r²SCAN": -8.0, "r²SCAN+rVV10": -8.6, "PBEsol": -9.3, "RPBE": -8.1}}, "in r²SCAN": {"form": "The guest is on a site of Al, 0.0 Å from its centre.", "guest's nearest atoms' distances, Å": {"Rh": [2.64, 2.64, 2.64, 2.64, 2.64, 2.64, 2.64, 2.64], "Al": [2.93, 2.93, 2.93, 2.93, 2.93, 2.93]}, "guest's Bader charge, e": -0.74, "guest's Bader volume, Å³": 9.6, "quanta of the guest's vibrations, meV": [17, 17, 17], "relaxation volume, Å³": -1.9, "strain energy of the fixed cell, eV": 0.0, "atoms around the guest (x y z from it, Å)": "Rh 1.53 -1.53 -1.53; Rh -1.53 1.53 -1.53; Rh 1.53 1.53 1.53; Rh -1.53 -1.53 -1.53; Rh 1.53 -1.53 1.53; Rh -1.53 1.53 1.53; Rh -1.53 -1.53 1.53; Rh 1.53 1.53 -1.53; Al 0.00 -2.93 0.00; Al 0.00 0.00 2.93; Al -2.93 0.00 0.00; Al 0.00 0.00 -2.93; Al 2.93 0.00 0.00; Al 0.00 2.93 0.00"}}, "at the Rh vacancy": {"lone vacancy's formation energy, eV": {"r²SCAN": 1.96, "r²SCAN+rVV10": 2.02, "PBEsol": 1.9, "RPBE": 1.78}, "solution energy, with the making of the vacancy, eV": {"from F₂ gas": {"static": {"r²SCAN": 0.07, "r²SCAN+rVV10": 0.03, "PBEsol": 0.02, "RPBE": 0.23}, "with zero-point energies": {"r²SCAN": 0.08, "r²SCAN+rVV10": 0.03, "PBEsol": 0.03, "RPBE": 0.24}}, "from HF, leaving H₂": {"static": {"r²SCAN": 2.9, "r²SCAN+rVV10": 2.85, "PBEsol": 2.82, "RPBE": 2.93}, "with zero-point energies": {"r²SCAN": 2.82, "r²SCAN+rVV10": 2.77, "PBEsol": 2.74, "RPBE": 2.86}}}, "binding energy, eV": {"static": {"r²SCAN": 2.74, "r²SCAN+rVV10": 2.83, "PBEsol": 2.95, "RPBE": 2.68}, "with zero-point energies": {"r²SCAN": 2.77, "r²SCAN+rVV10": 2.86, "PBEsol": 2.97, "RPBE": 2.7}}, "agreement": "r²SCAN, r²SCAN+rVV10, PBEsol and RPBE put the static binding energy from 2.68 to 2.95 eV, a spread of 10% of r²SCAN's value.", "log₁₀ of the vacancies per host atom that would trap half of the guests": {"100 °C": {"r²SCAN": -38.6, "r²SCAN+rVV10": -39.8, "PBEsol": -41.4, "RPBE": -37.7}, "400 °C": {"r²SCAN": -22.0, "r²SCAN+rVV10": -22.7, "PBEsol": -23.6, "RPBE": -21.6}, "800 °C": {"r²SCAN": -14.4, "r²SCAN+rVV10": -14.8, "PBEsol": -15.3, "RPBE": -14.1}}, "in r²SCAN": {"form": "The guest is on a site of Rh, 0.69 Å from its centre.", "guest's nearest atoms' distances, Å": {"Al": [1.96, 1.96]}, "guest's Bader charge, e": -0.99, "guest's Bader volume, Å³": 10.2, "quanta of the guest's vibrations, meV": [24, 26, 31], "relaxation volume, Å³": 0.5, "strain energy of the fixed cell, eV": 0.0, "atoms around the guest (x y z from it, Å)": "Al -0.94 -1.44 -0.94; Al -0.94 1.44 -0.94; Al -0.97 1.46 1.97; Al -0.97 -1.46 1.97; Al 1.97 1.46 -0.97; Al 1.97 -1.46 -0.97; Rh -2.65 0.00 0.55; Rh 0.55 0.00 -2.65; Al 1.91 -1.43 1.91; Al 1.91 1.43 1.91; Rh 0.50 -3.05 0.50; Rh 0.50 3.05 0.50; Rh -2.46 0.00 -2.46"}}}, "run_times": ["a perfect crystal, relaxed in r²SCAN in VASP, 4 runs (1 to 2 atoms): 44 to 87 s each on 32 vCPUs (AMD EPYC, Intel Xeon).", "a perfect crystal, relaxed in PBEsol in VASP, 3 runs (1 to 2 atoms): 27 to 45 s each on 32 vCPUs (AMD EPYC).", "a perfect crystal, relaxed in RPBE in VASP, 3 runs (1 to 2 atoms): 27 to 59 s each on 32 vCPUs (AMD EPYC).", "a perfect crystal, relaxed in r²SCAN+rVV10 in VASP, 3 runs (1 to 2 atoms): 52 to 92 s each on 32 vCPUs (AMD EPYC).", "a reference gas, relaxed in r²SCAN in VASP, with its vibrations, 3 runs (2 atoms): 197 to 355 s each on 16 vCPUs (AMD EPYC, Intel Xeon).", "a reference gas, relaxed in PBEsol in VASP, with its vibrations, 3 runs (2 atoms): 142 to 195 s each on 16 vCPUs (AMD EPYC, Intel Xeon).", "a reference gas, relaxed in RPBE in VASP, with its vibrations, 3 runs (2 atoms): 90 to 153 s each on 16 vCPUs (AMD EPYC).", "a reference gas, relaxed in r²SCAN+rVV10 in VASP, with its vibrations, 3 runs (2 atoms): 550 to 829 s each on 16 vCPUs (AMD EPYC).", "single points in r²SCAN and r²SCAN+rVV10 in VASP, with Bader charges by critic2, and r²SCAN's levels on the fine mesh, 7 runs (107 to 109 atoms): 1,995 to 3,873 s each on 32 vCPUs (AMD EPYC, Intel Xeon).", "a PBEsol single point in VASP, on the coarse mesh, 7 runs (107 to 109 atoms): 624 to 974 s each on 16 vCPUs (AMD EPYC, Intel Xeon).", "a RPBE single point in VASP, on the coarse mesh, 7 runs (107 to 109 atoms): 587 to 1,059 s each on 16 vCPUs (AMD EPYC, Intel Xeon).", "a search for forms and paths with the learned potential PET-OMat-S 1.0, which only proposes structures (109 atoms): 381 s on 8 vCPUs (AMD EPYC).", "a search for forms and paths with the learned potential PET-MAD-S 1.6, which only proposes structures (109 atoms): 371 s on 8 vCPUs (AMD EPYC).", "the choice of the next runs, with any further paths from the learned potential PET-OMat-S 1.0, 3 runs: 1 to 2 s each on 4 vCPUs (AMD EPYC, Intel Xeon).", "a r²SCAN single point in VASP, to screen a proposed structure, 12 runs (107 to 109 atoms): 323 to 690 s each on 16 vCPUs (AMD EPYC, Intel Xeon).", "a r²SCAN relaxation in VASP, with the guest's force constants, 6 runs (108 to 109 atoms): 944 to 3,310 s each on 32 vCPUs (AMD EPYC, Intel Xeon).", "a r²SCAN search for a saddle in VASP, with the guest's force constants and a descent to its ends (109 atoms): 4,175 s on 32 vCPUs (AMD EPYC).", "PBEsol single points in VASP, with and without spin, 4 runs (108 to 109 atoms): 1,064 to 1,523 s each on 16 vCPUs (AMD EPYC, Intel Xeon).", "a search for single sites' forms with the learned potential PET-MAD-S 1.6, which only proposes structures, 2 runs (107 atoms): 207 to 597 s each on 4 vCPUs (AMD EPYC).", "a search for single sites' forms with the learned potential PET-OMat-S 1.0, which only proposes structures, 2 runs (107 atoms): 274 to 475 s each on 4 vCPUs (AMD EPYC).", "a r²SCAN relaxation in VASP, 2 runs (107 atoms): 581 to 623 s each on 32 vCPUs (AMD EPYC, Intel Xeon).", "a search for the guest's forms at a vacancy with the learned potential PET-OMat-S 1.0, which only proposes structures, 4 runs (108 atoms): 135 to 194 s each on 8 vCPUs (AMD EPYC).", "a search for the guest's forms at a vacancy with the learned potential PET-MAD-S 1.6, which only proposes structures, 2 runs (108 atoms): 189 to 195 s each on 8 vCPUs (AMD EPYC)."]}